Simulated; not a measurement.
{"material": "C2/c LuNbO₄(010) on P4₂/mnm GeO₂(100)", "family": "junctions of semiconductors and insulators", "design": {"substrate": "GeO2", "film": "LuNbO4", "fit": 1}, "method": "One abrupt interface between two stoichiometric slabs in vacuum, at 0 K, with the film strained to the substrate. Indices are on the axes of each space group's standard setting. Each crystal was relaxed beforehand in r²SCAN+rVV10 in VASP. The learned potential PET-MAD ranked its faces and endings, and with D3 chose the arrangement, and but for magnetic metals and some other magnets set the film's thinning and inner displacements and each slab's far face, which DFT holds as they are. r²SCAN+rVV10 in our DFT code (PAW, 480 eV, dipole correction) relaxed up to 6 Å on each side of the interface, and the same atoms of each slab alone, for up to three pairs of endings. The values are those of the pair with the highest work of separation less the cost of its two cuts, which is the potential's less what the bare slabs gain in DFT. Band edges are those of the unstrained bulk crystals in HSE06, plus any spin–orbit shift from r²SCAN in VASP, lined up by the atoms' potentials in each slab's middle, and followed to the interface along any field there.", "check_against_measurements": {"summary": "The valence offsets were compared with published measurements on 103 pairs, whatever face was measured, and the conduction offsets on 40, many of them derived from measured gaps. They were 0.91 and 0.93 eV off (root mean square). Half of the valence offsets were within 0.38 eV, but 19 missed by over 1 eV, and the worst by 3.9 eV. Sorted afterwards, those with a face that is said to be made neutral by a partly filled plane, or with a warning of a field, did no better than predicting no change, and those with a gap of over 6 eV were about 1.2 eV off. The work and the dipole are unchecked. About a fifth of the library was added after this comparison: most of its magnets, ordered alloys and semimetals, every crystal of over 24 atoms, and those with Pr, Nd or a noble gas.", "properties": {"valence offset": {"bar": "missed, with a mean error in a change of 0.92 eV, against a bar of 0.35 and 1.76 for predicting no change", "least_change_taken_as_resolved": "0.95 eV"}, "conduction offset": {"bar": "missed, with a mean error in a change of 0.70 eV, against a bar of 0.35 and 1.42 for predicting no change", "least_change_taken_as_resolved": "0.95 eV"}}}, "known_limit": "Where our DFT code holds a lanthanide's 4f shell in the core, it uses pslibrary's PAW files with an added f projector. That projector was set by agreement with VASP, so a repeat in VASP isn't wholly independent.", "warnings": ["The 4f electrons of Lu are held in the core, as for a trivalent atom, by pslibrary's PAW files with an added f projector that was set by agreement with VASP.", "Nothing tests how far the two crystals would react in time, or whether this interface could be grown. Other faces, endings or oxygen contents can give very different values."], "substrate": {"formula": "GeO2", "space_group": "P4_2/mnm", "lattice_lengths_A": [4.4, 4.4, 2.875], "face": "(100)", "cells_in_the_ending": 1, "outer_planes_before_relaxing": "O, Ge at 0.9 Å, O at 1.7 Å, O at 2.2 Å", "on_the_relaxed_bare_face": "each element's outermost atom lies at a depth of 0.0 Å for O and 1.0 Å for Ge", "hse06_gap_eV": 3.75, "r2scan_rvv10_gap_without_spin_orbit_coupling_eV": 2.51, "spin_orbit_coupling_included": true, "bare_ionisation_energy_eV": 9.57, "bare_electron_affinity_eV": 5.82}, "film": {"formula": "LuNbO4", "space_group": "C2/c", "lattice_lengths_A": [6.954, 10.71, 5.019], "face": "(010)", "cells_in_the_ending": 1, "outer_planes_before_relaxing": "O₂, LuNb at 1.0 Å, O₂ at 1.9 Å, O₂ at 2.6 Å", "on_the_relaxed_bare_face": "each element's outermost atom lies at a depth of 0.0 Å for O, 1.0 Å for Lu and 1.0 Å for Nb", "note": "The lattice lengths are the unstrained crystal's, and the bare levels the strained film's.", "hse06_gap_eV": 5.2, "r2scan_rvv10_gap_without_spin_orbit_coupling_eV": 4.1, "spin_orbit_coupling_included": true, "bare_ionisation_energy_eV": 8.77, "bare_electron_affinity_eV": 3.57}, "fit": "2 cells of LuNbO₄(010) on 4 of GeO₂(100), with [101] along [01-1], in 50.6 Å² and 192 atoms; the film is strained by +2.3% and −4.3% in the plane and +1.3% along its normal", "values": {"valence_offset_eV": 0.86, "conduction_offset_eV": 2.31, "work_of_separation_J_per_m2": 0.23, "shortest_distance_across_A": 2.69, "interface_dipole_eV": 0.06, "alignment": "staggered (type II), with the lower conduction edge in GeO₂ and the higher valence edge in LuNbO₄"}, "standard_errors": {}, "definitions": {"valence_offset_eV": "The film's valence edge less the substrate's.", "conduction_offset_eV": "The film's conduction edge less the substrate's.", "work_of_separation_J_per_m2": "The energy to part the interface into two relaxed slabs, with the film still strained.", "shortest_distance_across_A": "The shortest distance between an atom of the substrate and one of the film.", "interface_dipole_eV": "How far joining raises the film's levels against the substrate's, from where a common vacuum level puts them."}, "search": ["the learned potential PET-MAD, with D3's dispersion, relaxed 32 placings, and has a work of separation of 0.21 J/m² for this one", "GeO₂ ends, before relaxing and in one cell of its face, in O, Ge at 0.9 Å, O at 1.7 Å, O at 2.2 Å", "LuNbO₄ ends, before relaxing and in one cell of its face, in O₂, LuNb at 1.0 Å, O₂ at 1.9 Å, O₂ at 2.6 Å"], "other_endings": [], "bonding": "shortest distance across 2.69 Å (O–O, the film's atom first); contacts within 1.17 times their covalent radii and 0.7 Å of both atoms' shortest: none", "structure": {"cell_A": [[2.875, 4.4, 0.0], [-8.626, 4.4, 0.0], [0.0, 0.0, 53.76]], "symbols": "O Ge O O Ge O O Ge O O Ge O O Ge O O Ge O O Ge O O Ge O O Ge O O Ge O O Ge O O Ge O O Ge O O Ge O O Ge O O Ge O O Ge O O Ge O O Ge O O Ge O O Ge O O Ge O O Ge O O Ge O O Ge O O Ge O O Ge O O Ge O O Ge O O Ge O O Ge O O Ge O O O Lu Nb O O O O Nb Lu O O O O Lu Nb O O O O Nb Lu O O O O Lu Nb O O O O Nb Lu O O O O Lu Nb O O O O Nb Lu O O O O Lu Nb O O O O Nb Lu O O O O Lu Nb O O O O Nb Lu O O O O Lu Nb O O O O Nb Lu O O O O Lu Nb O O O O Nb Lu O O", "substrate_atoms": 96, "positions_from_the_learned_potential_A": [[-5.75, 6.0, 6.58], [-4.31, 6.52, 7.55], [-5.75, 7.6, 8.32], [-4.31, 5.32, 8.94], [-5.75, 4.4, 9.75], [-4.31, 7.94, 10.6], [-5.75, 5.74, 11.1], [-4.31, 6.6, 11.96], [-5.75, 7.46, 12.81], [-4.31, 5.26, 13.3], [-5.75, 4.4, 14.16], [-4.31, 7.94, 15.01], [-5.75, 5.74, 15.5], [-4.31, 6.6, 16.36], [-5.75, 7.46, 17.21], [-4.31, 5.26, 17.7], [-5.75, 4.4, 18.56], [-4.31, 7.95, 19.41], [-5.75, 5.74, 19.92], [-4.31, 6.61, 20.75], [-5.74, 7.52, 21.58], [-4.31, 5.42, 22.2], [-5.75, 4.34, 22.94], [-7.19, 3.86, 23.96], [-2.88, 6.0, 6.58], [-1.44, 6.52, 7.55], [-5.75, 3.2, 8.32], [-1.44, 5.32, 8.94], [-2.88, 4.4, 9.75], [-4.31, 3.54, 10.6], [-2.88, 5.74, 11.1], [-1.44, 6.6, 11.96], [-5.75, 3.06, 12.81], [-1.44, 5.26, 13.3], [-2.88, 4.4, 14.16], [-4.31, 3.54, 15.01], [-2.88, 5.74, 15.5], [-1.44, 6.6, 16.36], [-5.75, 3.06, 17.21], [-1.44, 5.26, 17.7], [-2.88, 4.4, 18.56], [-4.31, 3.55, 19.42], [-2.87, 5.74, 19.92], [-4.31, 2.2, 20.76], [-5.76, 3.12, 21.58], [-1.44, 5.41, 22.2], [-2.88, 4.32, 22.96], [-4.34, 3.79, 23.91], [-0.0, 1.6, 6.58], [-7.19, 6.52, 7.55], [0.0, 3.2, 8.32], [-7.19, 5.32, 8.94], [0.0, 0.0, 9.75], [1.44, 3.54, 10.6], [-0.0, 1.34, 11.1], [1.44, 2.2, 11.96], [-0.0, 3.06, 12.81], [-7.19, 5.26, 13.3], [0.0, 0.0, 14.16], [1.44, 3.54, 15.01], [0.0, 1.34, 15.5], [1.44, 2.2, 16.36], [-0.0, 3.06, 17.21], [-7.19, 5.26, 17.7], [0.0, 0.0, 18.56], [1.44, 3.55, 19.41], [-0.0, 1.34, 19.92], [1.44, 2.21, 20.75], [0.0, 3.12, 21.58], [-7.19, 5.4, 22.18], [-5.75, 8.74, 22.94], [1.47, 3.79, 23.91], [-2.88, 1.6, 6.58], [-1.44, 2.12, 7.55], [-2.88, 3.2, 8.32], [-1.44, 0.92, 8.94], [0.0, 4.4, 9.75], [-1.44, 3.54, 10.6], [-0.0, 5.74, 11.1], [-1.44, 2.2, 11.96], [-2.88, 3.06, 12.81], [-1.44, 0.86, 13.3], [-0.0, 4.4, 14.16], [-1.44, 3.54, 15.01], [-0.0, 5.74, 15.5], [-1.44, 2.2, 16.36], [-2.88, 3.06, 17.21], [-1.44, 0.86, 17.7], [-0.0, 4.4, 18.56], [-1.44, 3.55, 19.41], [-0.0, 5.74, 19.92], [-1.44, 2.21, 20.75], [-2.88, 3.12, 21.58], [-1.44, 1.01, 22.2], [0.01, 4.31, 22.97], [-1.44, 3.78, 23.93], [-1.88, 5.82, 47.18], [-1.13, 2.11, 47.18], [-1.51, 3.97, 46.15], [-0.79, 0.67, 46.11], [0.4, 4.53, 45.3], [-7.73, 5.59, 45.3], [-1.26, 2.38, 44.46], [-1.76, 5.55, 44.46], [-2.94, 1.76, 43.74], [0.65, 2.86, 43.43], [-7.88, 5.23, 42.56], [0.56, 4.89, 42.57], [-0.86, 2.69, 41.7], [-6.46, 7.43, 41.7], [-0.79, 0.66, 40.8], [-1.5, 3.96, 40.53], [-3.16, 3.34, 39.75], [0.14, 4.59, 39.75], [-6.33, 7.89, 39.04], [-1.0, 2.24, 39.04], [0.65, 2.86, 38.26], [-2.94, 1.76, 37.99], [0.01, 4.14, 37.09], [-3.02, 3.79, 37.09], [-1.58, 5.99, 36.28], [-1.43, 1.93, 36.28], [-1.51, 3.96, 35.38], [-0.79, 0.66, 35.11], [0.44, 4.44, 34.33], [-7.76, 5.69, 34.33], [-1.3, 2.39, 33.61], [-1.72, 5.54, 33.62], [-2.94, 1.76, 32.83], [0.65, 2.86, 32.57], [-7.9, 5.24, 31.67], [0.57, 4.89, 31.67], [-0.88, 2.68, 30.85], [-6.45, 7.43, 30.77], [-0.77, 0.67, 29.92], [-1.5, 3.97, 29.67], [-3.19, 3.38, 28.97], [0.2, 4.55, 28.95], [-6.28, 7.78, 27.99], [-1.04, 2.32, 28.14], [0.62, 2.88, 27.26], [-2.94, 1.78, 27.28], [0.21, 4.33, 26.26], [-3.16, 3.64, 26.29], [-6.19, 8.02, 47.18], [-5.44, 4.31, 47.18], [-5.82, 6.17, 46.15], [-5.1, 2.87, 46.11], [-3.91, 6.73, 45.3], [-3.41, 3.39, 45.3], [-5.57, 4.58, 44.46], [-6.07, 7.75, 44.46], [-7.26, 3.96, 43.74], [-3.66, 5.06, 43.43], [-3.57, 3.03, 42.56], [-3.76, 7.09, 42.57], [-5.17, 4.89, 41.7], [-2.15, 5.23, 41.7], [-5.1, 2.86, 40.8], [-5.82, 6.16, 40.53], [-7.47, 5.54, 39.75], [-4.17, 6.79, 39.75], [-2.02, 5.69, 39.04], [-5.31, 4.44, 39.04], [-3.66, 5.06, 38.26], [-7.26, 3.96, 37.99], [-4.31, 6.34, 37.09], [-7.33, 5.99, 37.09], [-5.89, 8.19, 36.28], [-5.74, 4.13, 36.28], [-5.82, 6.16, 35.38], [-5.1, 2.86, 35.11], [-3.87, 6.64, 34.33], [-3.45, 3.49, 34.33], [-5.61, 4.59, 33.61], [-6.03, 7.74, 33.62], [-7.26, 3.96, 32.83], [-3.66, 5.06, 32.57], [-3.59, 3.04, 31.67], [-3.74, 7.09, 31.67], [-5.2, 4.89, 30.78], [-2.12, 5.24, 30.85], [-5.12, 2.86, 29.93], [-5.83, 6.16, 29.59], [-7.5, 5.53, 28.87], [-4.15, 6.77, 28.88], [-1.96, 5.63, 28.16], [-5.36, 4.51, 28.01], [-3.63, 5.06, 27.31], [-7.26, 3.95, 27.07], [-3.94, 6.45, 26.18], [0.89, 1.45, 26.16]], "relaxed_positions_A": [[-5.75, 6.0, 6.58], [-4.31, 6.52, 7.55], [-5.75, 7.6, 8.32], [-4.31, 5.32, 8.94], [-5.75, 4.4, 9.75], [-4.31, 7.94, 10.6], [-5.75, 5.74, 11.1], [-4.31, 6.6, 11.96], [-5.75, 7.46, 12.81], [-4.31, 5.26, 13.3], [-5.75, 4.4, 14.16], [-4.31, 7.94, 15.01], [-5.75, 5.74, 15.5], [-4.31, 6.6, 16.36], [-5.75, 7.46, 17.21], [-4.31, 5.26, 17.7], [-5.75, 4.4, 18.56], [-4.31, 7.94, 19.4], [-5.75, 5.74, 19.91], [-4.31, 6.6, 20.75], [-5.74, 7.52, 21.56], [-4.31, 5.4, 22.18], [-5.76, 4.33, 22.93], [-7.19, 3.83, 23.93], [-2.88, 6.0, 6.58], [-1.44, 6.52, 7.55], [-5.75, 3.2, 8.32], [-1.44, 5.32, 8.94], [-2.88, 4.4, 9.75], [-4.31, 3.54, 10.6], [-2.88, 5.74, 11.1], [-1.44, 6.6, 11.96], [-5.75, 3.06, 12.81], [-1.44, 5.26, 13.3], [-2.88, 4.4, 14.16], [-4.31, 3.54, 15.01], [-2.88, 5.74, 15.5], [-1.44, 6.6, 16.36], [-5.75, 3.06, 17.21], [-1.44, 5.26, 17.7], [-2.88, 4.4, 18.56], [-4.31, 3.54, 19.4], [-2.87, 5.74, 19.91], [-4.31, 2.2, 20.76], [-5.76, 3.12, 21.56], [-1.44, 5.4, 22.19], [-2.88, 4.31, 22.96], [-4.34, 3.76, 23.89], [-0.0, 1.6, 6.58], [-7.19, 6.52, 7.55], [0.0, 3.2, 8.32], [-7.19, 5.32, 8.94], [0.0, 0.0, 9.75], [1.44, 3.54, 10.6], [-0.0, 1.34, 11.1], [1.44, 2.2, 11.96], [0.0, 3.06, 12.81], [-7.19, 5.26, 13.3], [0.0, 0.0, 14.16], [1.44, 3.54, 15.01], [0.0, 1.34, 15.5], [1.44, 2.2, 16.36], [0.0, 3.06, 17.21], [-7.19, 5.26, 17.7], [0.0, 0.0, 18.56], [1.44, 3.54, 19.4], [-0.0, 1.34, 19.91], [1.44, 2.2, 20.75], [0.0, 3.12, 21.56], [-7.19, 5.39, 22.16], [-5.75, 8.73, 22.94], [1.46, 3.75, 23.89], [-2.88, 1.6, 6.58], [-1.44, 2.12, 7.55], [-2.88, 3.2, 8.32], [-1.44, 0.92, 8.94], [0.0, 4.4, 9.75], [-1.44, 3.54, 10.6], [-0.0, 5.74, 11.1], [-1.44, 2.2, 11.96], [-2.88, 3.06, 12.81], [-1.44, 0.86, 13.3], [0.0, 4.4, 14.16], [-1.44, 3.54, 15.01], [0.0, 5.74, 15.5], [-1.44, 2.2, 16.36], [-2.88, 3.06, 17.21], [-1.44, 0.86, 17.7], [0.0, 4.4, 18.56], [-1.44, 3.54, 19.4], [-0.0, 5.74, 19.91], [-1.44, 2.2, 20.76], [-2.88, 3.12, 21.56], [-1.44, 1.01, 22.19], [0.0, 4.3, 22.96], [-1.44, 3.75, 23.91], [-1.87, 5.83, 47.15], [-1.12, 2.11, 47.15], [-1.5, 3.97, 46.12], [-0.78, 0.67, 46.09], [0.41, 4.54, 45.28], [-7.72, 5.59, 45.27], [-1.25, 2.38, 44.44], [-1.75, 5.55, 44.44], [-2.94, 1.76, 43.72], [0.66, 2.87, 43.4], [-7.87, 5.24, 42.54], [0.56, 4.89, 42.54], [-0.86, 2.69, 41.67], [-6.46, 7.44, 41.67], [-0.78, 0.67, 40.78], [-1.5, 3.96, 40.51], [-3.15, 3.34, 39.72], [0.15, 4.59, 39.73], [-6.32, 7.9, 39.01], [-0.99, 2.24, 39.02], [0.66, 2.87, 38.23], [-2.94, 1.77, 37.97], [0.01, 4.14, 37.07], [-3.01, 3.79, 37.07], [-1.58, 5.99, 36.25], [-1.42, 1.94, 36.25], [-1.5, 3.97, 35.35], [-0.78, 0.66, 35.08], [0.44, 4.44, 34.3], [-7.76, 5.69, 34.3], [-1.29, 2.4, 33.59], [-1.71, 5.54, 33.59], [-2.94, 1.77, 32.81], [0.66, 2.87, 32.54], [-7.89, 5.24, 31.64], [0.58, 4.89, 31.64], [-0.87, 2.68, 30.84], [-6.45, 7.44, 30.77], [-0.77, 0.67, 29.94], [-1.49, 3.97, 29.67], [-3.19, 3.37, 28.96], [0.21, 4.57, 28.95], [-6.28, 7.78, 28.01], [-1.03, 2.32, 28.15], [0.62, 2.87, 27.26], [-2.93, 1.77, 27.33], [0.21, 4.34, 26.27], [-3.16, 3.62, 26.3], [-6.19, 8.03, 47.15], [-5.43, 4.31, 47.15], [-5.81, 6.17, 46.12], [-5.09, 2.87, 46.09], [-3.9, 6.74, 45.28], [-3.41, 3.39, 45.27], [-5.56, 4.58, 44.44], [-6.06, 7.75, 44.44], [-7.25, 3.96, 43.72], [-3.66, 5.07, 43.4], [-3.56, 3.04, 42.54], [-3.75, 7.09, 42.54], [-5.17, 4.89, 41.67], [-2.14, 5.24, 41.67], [-5.09, 2.87, 40.78], [-5.81, 6.16, 40.51], [-7.46, 5.54, 39.72], [-4.16, 6.79, 39.73], [-2.01, 5.7, 39.01], [-5.3, 4.44, 39.02], [-3.66, 5.07, 38.23], [-7.25, 3.97, 37.97], [-4.3, 6.34, 37.07], [-7.33, 5.99, 37.07], [-5.89, 8.19, 36.25], [-5.74, 4.14, 36.25], [-5.81, 6.16, 35.35], [-5.09, 2.86, 35.08], [-3.87, 6.64, 34.3], [-3.45, 3.49, 34.3], [-5.6, 4.6, 33.59], [-6.02, 7.74, 33.59], [-7.25, 3.97, 32.81], [-3.66, 5.07, 32.54], [-3.58, 3.04, 31.64], [-3.73, 7.09, 31.64], [-5.18, 4.89, 30.78], [-2.12, 5.25, 30.84], [-5.11, 2.86, 29.94], [-5.82, 6.16, 29.6], [-7.5, 5.51, 28.88], [-4.14, 6.8, 28.89], [-1.95, 5.63, 28.17], [-5.35, 4.51, 28.03], [-3.62, 5.06, 27.31], [-7.25, 3.95, 27.17], [-3.95, 6.46, 26.21], [0.91, 1.43, 26.18]], "largest_force_eV_per_A": 0.052}, "run_times": ["structure search with the learned potential PET-MAD and D3 (192 atoms): 574 s on 16 vCPUs (AMD EPYC).", "r²SCAN+rVV10 potentials and edges of a bulk crystal in our DFT code (6 atoms): 4 s on 16 vCPUs (AMD EPYC).", "HSE06 band edges of a bulk crystal in our DFT code (6 atoms): 5 s on 16 vCPUs (AMD EPYC).", "r²SCAN+rVV10 potentials and edges of a bulk crystal in our DFT code (12 atoms): 8 s on 16 vCPUs (AMD EPYC).", "HSE06 band edges of a bulk crystal in our DFT code (12 atoms): 42 s on 16 vCPUs (AMD EPYC).", "r²SCAN+rVV10 relaxation of a slab in our DFT code, 3 runs (96 to 192 atoms): 183 to 4,325 s each on 16 vCPUs (AMD EPYC, Intel Xeon).", "r²SCAN+rVV10 single point of a slab in our DFT code, 2 runs (96 to 192 atoms): 103 to 720 s each on 16 vCPUs (AMD EPYC, Intel Xeon).", "r²SCAN+rVV10 relaxation of a slab in our DFT code (96 atoms): 157 s on 16 vCPUs (Intel Xeon).", "r²SCAN+rVV10 single point of a slab in our DFT code (96 atoms): 73 s on 16 vCPUs (Intel Xeon)."]}